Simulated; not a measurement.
{"material": "Ia-3 Sc₂O₃(110) on P-4m2 AlInP₂(112) [zincblende (110)]", "family": "junctions of semiconductors and insulators", "design": {"substrate": "AlInP2", "film": "Sc2O3", "fit": 1}, "method": "One abrupt interface between two stoichiometric slabs in vacuum, at 0 K, with the film strained to the substrate. Indices are on the axes of each space group's standard setting. Each crystal was relaxed beforehand in r²SCAN+rVV10 in VASP. The learned potential PET-MAD ranked its faces and endings, and with D3 chose the arrangement, and but for magnetic metals and some other magnets set the film's thinning and inner displacements and each slab's far face, which DFT holds as they are. r²SCAN+rVV10 in our DFT code (PAW, 480 eV, dipole correction) relaxed up to 6 Å on each side of the interface, and the same atoms of each slab alone, for up to three pairs of endings. The values are those of the pair with the highest work of separation less the cost of its two cuts, which is the potential's less what the bare slabs gain in DFT. Band edges are those of the unstrained bulk crystals in HSE06, plus any spin–orbit shift from r²SCAN in VASP, lined up by the atoms' potentials in each slab's middle, and followed to the interface along any field there.", "check_against_measurements": {"summary": "The valence offsets were compared with published measurements on 103 pairs, whatever face was measured, and the conduction offsets on 40, many of them derived from measured gaps. They were 0.91 and 0.93 eV off (root mean square). Half of the valence offsets were within 0.38 eV, but 19 missed by over 1 eV, and the worst by 3.9 eV. Sorted afterwards, those with a face that is said to be made neutral by a partly filled plane, or with a warning of a field, did no better than predicting no change, and those with a gap of over 6 eV were about 1.2 eV off. The work and the dipole are unchecked. About a fifth of the library was added after this comparison: most of its magnets, ordered alloys and semimetals, every crystal of over 24 atoms, and those with Pr, Nd or a noble gas.", "properties": {"valence offset": {"bar": "missed, with a mean error in a change of 0.92 eV, against a bar of 0.35 and 1.76 for predicting no change", "least_change_taken_as_resolved": "0.95 eV"}, "conduction offset": {"bar": "missed, with a mean error in a change of 0.70 eV, against a bar of 0.35 and 1.42 for predicting no change", "least_change_taken_as_resolved": "0.95 eV"}}}, "warnings": ["AlInP₂ is a small ordered cell, which stands for a crystal whose mixed atoms are usually disordered. Its gap and band edges may differ from a random one's by a few tenths of an eV.", "Only those faces of Sc₂O₃ that have small cells were tried, so it may have one of lower energy.", "Nothing tests how far the two crystals would react in time, or whether this interface could be grown. Other faces, endings or oxygen contents can give very different values."], "substrate": {"formula": "AlInP2", "space_group": "P-4m2", "lattice_lengths_A": [4.0, 4.0, 5.688], "face": "(112)", "cells_in_the_ending": 1, "outer_planes_before_relaxing": "AlInP₂, AlInP₂ at 2.1 Å", "on_the_relaxed_bare_face": "each element's outermost atom lies at a depth of 0.0 Å for P, 0.7 Å for In and 0.8 Å for Al", "hse06_gap_eV": 2.19, "r2scan_rvv10_gap_without_spin_orbit_coupling_eV": 1.84, "spin_orbit_coupling_included": true, "bare_ionisation_energy_eV": 5.84, "bare_electron_affinity_eV": 3.65}, "film": {"formula": "Sc2O3", "space_group": "Ia-3", "lattice_lengths_A": [9.841, 9.841, 9.841], "face": "(110)", "cells_in_the_ending": 1, "outer_planes_before_relaxing": "Sc₃O₃, ScO₃ at 0.4 Å, ScO₃ at 1.8 Å, Sc₃O₂ at 2.1 Å", "on_the_relaxed_bare_face": "each element's outermost atom lies at a depth of 0.0 Å for O and 0.1 Å for Sc", "note": "The lattice lengths are the unstrained crystal's, and the bare levels the strained film's.", "hse06_gap_eV": 5.69, "r2scan_rvv10_gap_without_spin_orbit_coupling_eV": 4.42, "spin_orbit_coupling_included": false, "bare_ionisation_energy_eV": 6.5, "bare_electron_affinity_eV": 0.82}, "fit": "2 cells of Sc₂O₃(110) on 3 of AlInP₂(112), with [001] along [20-1], in 136.1 Å² and 348 atoms; the film is strained by −0.2% and −0.4% in the plane and +0.4% along its normal", "values": {"valence_offset_eV": -2.07, "conduction_offset_eV": 1.43, "work_of_separation_J_per_m2": 0.85, "shortest_distance_across_A": 1.79, "interface_dipole_eV": -1.41, "alignment": "straddling (type I), with the lower conduction edge in AlInP₂ and the higher valence edge in AlInP₂"}, "standard_errors": {}, "definitions": {"valence_offset_eV": "The film's valence edge less the substrate's.", "conduction_offset_eV": "The film's conduction edge less the substrate's.", "work_of_separation_J_per_m2": "The energy to part the interface into two relaxed slabs, with the film still strained.", "shortest_distance_across_A": "The shortest distance between an atom of the substrate and one of the film.", "interface_dipole_eV": "How far joining raises the film's levels against the substrate's, from where a common vacuum level puts them."}, "search": ["the learned potential PET-MAD, with D3's dispersion, relaxed 32 placings of 2 pairs of endings, and has a work of separation of 0.89 J/m² for this one", "AlInP₂ ends, before relaxing and in one cell of its face, in AlInP₂, AlInP₂ at 2.1 Å", "Sc₂O₃ ends, before relaxing and in one cell of its face, in Sc₃O₃, ScO₃ at 0.4 Å, ScO₃ at 1.8 Å, Sc₃O₂ at 2.1 Å", "AlInP₂'s indices are on its ordered cell's axes, and its (112) is the (110) face of its parent zincblende"], "other_endings": ["in the same DFT with Sc₂O₃ ending in ScO₃, Sc₃O₂ at 0.4 Å, O at 0.6 Å, Sc₃O₃ at 2.0 Å, which ranks 0.21 J/m² behind: valence offset −2.67 eV, conduction offset +0.82 eV, dipole −1.86 eV and work of separation 0.64 J/m², with a bare ionisation energy of 6.66 eV for Sc₂O₃ and O–P nearest across (its joined cell's furthest atom, of Al, moved 0.63 Å)"], "bonding": "shortest distance across 1.79 Å (O–Al, the film's atom first); contacts within 1.17 times their covalent radii and 0.7 Å of both atoms' shortest: O–Al 1.5 per nm² at 1.79 Å, O–In 0.7 per nm² at 2.26 Å, Sc–P 4.4 per nm² at 2.68–3.00 Å, Sc–In 1.5 per nm² at 3.09–3.36 Å", "structure": {"cell_A": [[5.656, 8.022, 0.0], [-11.313, 8.022, 0.0], [0.0, 0.0, 51.2]], "symbols": "P In Al P P In Al P P In Al P P In Al P P In Al P P In Al P P In Al P P In Al P P In Al P P In Al P P In Al P P In Al P P In Al P P In Al P P In Al P P In Al P P In Al P P In Al P P In Al P P In Al P P In Al P P In Al P P In Al P P In Al P P In Al P P In Al P P In Al P O Sc O O Sc Sc O Sc O O Sc O O O Sc Sc O O O Sc O Sc O O Sc Sc O Sc O O Sc O O O Sc Sc O O O Sc O Sc O O Sc Sc O Sc O O Sc O O O Sc Sc O O O Sc O Sc O O Sc Sc O Sc O O Sc O O O Sc Sc O O O Sc O Sc O O Sc Sc O Sc O O Sc O O O Sc Sc O O O Sc O Sc O O Sc Sc O Sc O O Sc O O O Sc Sc O O O Sc O Sc O O Sc Sc O Sc O O Sc O O O Sc Sc O O O Sc O Sc O O Sc Sc O Sc O O Sc O O O Sc Sc O O O Sc O Sc O O Sc Sc O Sc O O Sc O O O Sc Sc O O O Sc O Sc O O Sc Sc O Sc O O Sc O O O Sc Sc O O O Sc O Sc O O Sc Sc O Sc O O Sc O O O Sc Sc O O O Sc O Sc O O Sc Sc O Sc O O Sc O O O Sc Sc O O O Sc", "substrate_atoms": 108, "positions_from_the_learned_potential_A": [[-7.13, 5.84, 6.54], [5.26, 7.99, 7.22], [-0.42, 11.93, 7.26], [-1.68, 10.06, 6.7], [-4.26, 11.87, 8.74], [-2.83, 13.96, 8.71], [-2.84, 9.97, 8.76], [-4.23, 8.04, 8.93], [-1.43, 9.88, 10.71], [-5.68, 11.98, 10.85], [-5.67, 15.98, 10.85], [-7.11, 6.05, 10.88], [-9.9, 7.88, 12.74], [-2.83, 9.97, 12.83], [-2.83, 13.98, 12.83], [-4.24, 12.07, 12.92], [-7.07, 5.88, 14.74], [-5.66, 16.0, 14.83], [-5.66, 11.99, 14.83], [-1.41, 10.07, 14.92], [-4.24, 11.91, 16.75], [-2.83, 14.0, 16.84], [-2.83, 9.99, 16.84], [-4.24, 8.08, 16.93], [-1.42, 9.9, 18.73], [-5.69, 12.01, 18.78], [-5.67, 15.99, 18.8], [-7.02, 6.08, 18.88], [-9.82, 7.9, 20.67], [-2.92, 9.98, 20.78], [-8.32, 6.01, 20.85], [-4.14, 12.2, 20.79], [-7.12, 5.84, 22.84], [-5.73, 7.93, 22.96], [-5.94, 12.15, 22.22], [-1.68, 10.03, 22.92], [-7.13, 13.87, 6.54], [-0.39, 7.99, 7.22], [-6.08, 11.93, 7.26], [-7.33, 10.06, 6.7], [1.39, 3.85, 8.74], [2.83, 5.94, 8.71], [-8.5, 9.97, 8.76], [-9.89, 8.04, 8.93], [-7.09, 9.88, 10.71], [-0.03, 3.96, 10.85], [-0.02, 7.96, 10.85], [4.2, 6.05, 10.88], [1.41, 7.88, 12.74], [-8.48, 9.97, 12.83], [2.83, 5.96, 12.83], [1.41, 4.05, 12.92], [-7.07, 13.9, 14.74], [-0.0, 7.98, 14.83], [0.0, 3.97, 14.83], [-7.07, 10.07, 14.92], [1.41, 3.89, 16.75], [2.83, 5.98, 16.84], [-8.48, 9.99, 16.84], [-9.9, 8.08, 16.93], [-7.12, 9.92, 18.77], [0.03, 3.99, 18.91], [-0.02, 7.98, 18.81], [4.19, 6.07, 18.97], [1.45, 7.92, 20.71], [-8.55, 10.08, 20.89], [2.75, 5.94, 20.91], [1.3, 4.09, 21.13], [4.0, 5.87, 22.93], [5.26, 7.91, 22.24], [-0.2, 4.07, 23.11], [-6.85, 10.14, 22.7], [-1.48, 5.84, 6.54], [-6.05, 7.99, 7.22], [-0.42, 3.91, 7.26], [-1.68, 2.04, 6.7], [-4.26, 3.85, 8.74], [-2.83, 5.94, 8.71], [2.82, 9.97, 8.76], [1.42, 8.04, 8.93], [-1.43, 1.86, 10.71], [-0.03, 11.98, 10.85], [-5.67, 7.96, 10.85], [-1.46, 6.05, 10.88], [-4.24, 7.88, 12.74], [2.83, 9.97, 12.83], [-2.83, 5.96, 12.83], [-4.24, 4.05, 12.92], [-1.41, 5.88, 14.74], [-5.66, 7.98, 14.83], [0.0, 11.99, 14.83], [-1.41, 2.05, 14.92], [-4.24, 3.89, 16.75], [-2.83, 5.98, 16.84], [2.83, 9.99, 16.84], [1.41, 8.08, 16.93], [-1.39, 1.88, 18.75], [0.02, 11.98, 18.87], [-5.65, 8.01, 18.86], [-1.43, 6.06, 18.95], [-4.28, 7.87, 20.8], [-2.79, 2.01, 20.86], [-2.9, 5.97, 20.86], [-4.28, 4.02, 21.01], [-1.64, 5.91, 22.82], [-0.38, 8.01, 22.38], [-0.13, 11.83, 22.88], [-1.44, 2.06, 23.03], [-8.4, 7.76, 44.66], [-3.06, 11.54, 44.41], [0.19, 1.54, 44.58], [-5.24, 6.28, 44.46], [-6.2, 13.69, 44.23], [-0.52, 9.65, 44.24], [-4.2, 13.25, 44.44], [-6.47, 7.84, 44.07], [1.52, 9.89, 44.08], [-1.14, 11.73, 44.1], [-9.21, 6.77, 43.07], [-3.97, 4.42, 42.83], [-3.96, 10.98, 42.75], [-5.68, 14.92, 42.78], [-0.34, 0.95, 42.67], [-5.99, 4.99, 42.75], [-5.18, 8.57, 42.51], [-9.51, 8.85, 42.47], [-7.19, 6.69, 42.53], [-3.19, 2.49, 42.42], [-1.26, 11.82, 41.26], [-5.97, 13.56, 41.13], [-3.83, 13.75, 41.19], [-7.2, 9.55, 40.98], [-3.35, 11.72, 40.89], [-6.18, 7.69, 40.9], [-5.18, 5.84, 40.86], [-0.74, 9.85, 40.66], [-0.04, 1.64, 40.66], [-5.46, 11.62, 40.59], [-6.38, 4.84, 39.44], [-5.18, 8.7, 39.35], [-5.7, 14.52, 39.34], [-7.17, 6.83, 39.28], [-3.55, 14.43, 39.19], [2.11, 10.43, 39.19], [-9.49, 8.47, 39.09], [-2.76, 12.43, 39.03], [0.08, 10.98, 39.02], [-0.32, 0.54, 38.94], [-2.75, 3.69, 37.76], [-5.98, 7.56, 37.69], [-5.45, 5.47, 37.69], [-2.61, 10.04, 37.52], [-0.52, 9.71, 37.44], [-6.18, 13.72, 37.44], [-6.92, 9.38, 37.37], [-3.55, 11.86, 37.19], [-4.08, 13.95, 37.19], [4.53, 7.7, 37.12], [-3.55, 2.83, 35.94], [-9.61, 8.43, 35.86], [-6.77, 6.98, 35.85], [-0.04, 10.94, 35.79], [-5.98, 4.98, 35.69], [-0.32, 0.97, 35.69], [-2.35, 12.59, 35.6], [-3.83, 4.9, 35.54], [-4.35, 10.72, 35.53], [-8.81, 6.56, 35.44], [-4.09, 7.8, 34.27], [-8.8, 9.57, 34.2], [1.82, 9.76, 34.2], [-4.35, 13.57, 34.02], [-6.18, 7.7, 33.95], [-3.35, 11.71, 33.95], [-2.35, 9.86, 33.88], [-3.55, 5.84, 33.7], [-5.7, 5.65, 33.7], [-8.27, 7.6, 33.63], [-0.72, 0.83, 32.45], [-2.35, 12.71, 32.36], [-0.04, 10.51, 32.36], [-4.35, 10.84, 32.3], [2.1, 10.42, 32.2], [-3.55, 14.44, 32.2], [-3.84, 4.46, 32.11], [-5.59, 8.42, 32.05], [-5.57, 15.0, 32.04], [-5.98, 4.55, 31.95], [-8.4, 7.7, 30.78], [-3.15, 11.57, 30.7], [0.21, 1.46, 30.7], [-5.43, 6.02, 30.53], [-6.18, 13.72, 30.46], [-0.52, 9.71, 30.45], [-4.1, 13.39, 30.38], [-6.38, 7.85, 30.21], [1.57, 9.94, 30.21], [-1.13, 11.71, 30.13], [-9.19, 6.86, 28.98], [-3.94, 4.41, 28.88], [-3.98, 10.98, 28.89], [-5.71, 14.97, 28.83], [-0.32, 0.97, 28.75], [-5.97, 4.98, 28.72], [-5.17, 8.57, 28.65], [-9.46, 8.92, 28.54], [-7.15, 6.7, 28.58], [-3.15, 2.55, 28.49], [-1.21, 11.77, 27.21], [-5.99, 13.57, 27.25], [-3.86, 13.72, 27.33], [-7.1, 9.5, 27.0], [-3.37, 11.72, 26.96], [-6.1, 7.65, 26.96], [-5.18, 5.81, 26.92], [-0.76, 9.78, 26.85], [-0.04, 1.66, 26.79], [-5.44, 11.59, 26.59], [-6.54, 4.93, 25.52], [-5.12, 8.67, 24.96], [-5.67, 14.55, 25.52], [-7.3, 6.8, 25.7], [-3.57, 14.44, 25.38], [2.2, 10.43, 25.29], [-9.62, 8.49, 25.18], [-2.86, 12.48, 25.2], [-5.08, 3.62, 24.51], [-0.38, 0.41, 25.29], [0.08, 7.76, 44.66], [-0.23, 3.51, 44.41], [-2.64, 9.56, 44.58], [3.24, 6.28, 44.46], [-3.38, 5.67, 44.23], [-9.01, 9.65, 44.24], [-1.38, 5.23, 44.44], [2.02, 7.84, 44.07], [-6.96, 9.89, 44.08], [1.69, 3.71, 44.1], [-0.72, 6.77, 43.07], [-6.79, 12.44, 42.83], [-1.13, 2.96, 42.75], [-2.85, 6.9, 42.78], [-3.17, 8.98, 42.67], [2.49, 4.99, 42.75], [3.3, 8.57, 42.51], [-1.02, 8.85, 42.47], [1.29, 6.69, 42.53], [-6.02, 10.51, 42.42], [1.56, 3.8, 41.26], [-3.14, 5.53, 41.13], [-1.0, 5.73, 41.19], [1.29, 9.55, 40.98], [-0.52, 3.69, 40.89], [2.31, 7.69, 40.9], [3.31, 5.84, 40.86], [-9.22, 9.85, 40.66], [-2.87, 9.66, 40.66], [-2.63, 3.6, 40.59], [2.11, 4.84, 39.44], [3.3, 8.7, 39.35], [-2.87, 6.5, 39.34], [1.31, 6.83, 39.28], [-0.72, 6.41, 39.19], [-6.38, 10.43, 39.19], [-1.01, 8.47, 39.09], [0.07, 4.41, 39.03], [-8.4, 10.98, 39.02], [-3.15, 8.56, 38.94], [-5.57, 11.71, 37.76], [2.5, 7.56, 37.69], [3.04, 5.47, 37.69], [0.22, 2.01, 37.52], [-9.01, 9.71, 37.44], [-3.35, 5.7, 37.44], [1.56, 9.38, 37.37], [-0.72, 3.84, 37.19], [-1.26, 5.92, 37.19], [-3.95, 7.7, 37.12], [-6.38, 10.85, 35.94], [-1.12, 8.43, 35.86], [1.71, 6.98, 35.85], [-8.52, 10.94, 35.79], [2.51, 4.98, 35.69], [-3.15, 8.99, 35.69], [0.47, 4.56, 35.6], [-6.66, 12.92, 35.54], [-1.52, 2.7, 35.53], [-0.32, 6.56, 35.44], [4.39, 7.8, 34.27], [-0.32, 9.57, 34.2], [-6.66, 9.76, 34.2], [-1.52, 5.55, 34.02], [2.31, 7.7, 33.95], [-0.52, 3.69, 33.95], [0.48, 1.83, 33.88], [-6.38, 13.86, 33.7], [2.79, 5.65, 33.7], [0.22, 7.6, 33.63], [-3.55, 8.85, 32.45], [0.48, 4.69, 32.36], [-8.53, 10.51, 32.36], [-1.52, 2.82, 32.3], [-6.38, 10.42, 32.2], [-0.72, 6.42, 32.2], [-6.66, 12.48, 32.11], [2.9, 8.42, 32.05], [-2.75, 6.97, 32.04], [2.51, 4.55, 31.95], [0.08, 7.7, 30.78], [-0.32, 3.55, 30.7], [-2.62, 9.48, 30.7], [3.05, 6.02, 30.53], [-3.35, 5.69, 30.46], [-9.01, 9.71, 30.45], [-1.27, 5.37, 30.38], [2.11, 7.85, 30.21], [-6.91, 9.94, 30.21], [1.7, 3.69, 30.13], [-0.71, 6.81, 28.99], [-6.79, 12.42, 28.88], [-1.14, 2.99, 28.85], [-2.86, 6.93, 28.82], [-3.18, 8.98, 28.77], [2.49, 5.0, 28.73], [3.28, 8.6, 28.62], [-1.0, 8.88, 28.59], [1.29, 6.72, 28.58], [-5.98, 10.56, 28.49], [1.5, 3.87, 27.27], [-3.16, 5.58, 27.22], [-0.98, 5.67, 27.25], [1.27, 9.72, 26.97], [-0.51, 3.67, 26.96], [2.25, 7.69, 26.91], [3.3, 5.88, 26.95], [-9.18, 9.83, 26.62], [-2.93, 9.65, 26.77], [-2.57, 3.62, 26.52], [2.13, 4.88, 25.56], [3.28, 8.76, 25.55], [-2.87, 6.73, 25.62], [1.21, 6.71, 25.49], [-0.76, 6.46, 25.37], [-6.43, 10.41, 25.34], [-0.93, 8.48, 25.38], [0.16, 4.31, 24.84], [-8.23, 11.17, 25.28], [-3.02, 8.57, 25.11]], "relaxed_positions_A": [[-7.13, 5.84, 6.54], [5.26, 7.99, 7.22], [-0.42, 11.93, 7.26], [-1.68, 10.06, 6.7], [-4.26, 11.87, 8.74], [-2.83, 13.96, 8.71], [-2.84, 9.97, 8.76], [-4.23, 8.04, 8.93], [-1.43, 9.88, 10.71], [-5.68, 11.98, 10.85], [-5.67, 15.98, 10.85], [-7.11, 6.05, 10.88], [-9.9, 7.88, 12.74], [-2.83, 9.97, 12.83], [-2.83, 13.98, 12.83], [-4.24, 12.07, 12.92], [-7.07, 5.88, 14.74], [-5.66, 16.0, 14.83], [-5.66, 11.99, 14.83], [-1.41, 10.07, 14.92], [-4.24, 11.91, 16.75], [-2.83, 14.0, 16.84], [-2.83, 9.99, 16.84], [-4.24, 8.08, 16.93], [-1.42, 9.91, 18.73], [-5.7, 12.02, 18.78], [-5.67, 16.0, 18.8], [-7.02, 6.08, 18.89], [-9.82, 7.9, 20.68], [-2.91, 9.98, 20.77], [-8.32, 6.01, 20.86], [-4.14, 12.19, 20.8], [-7.13, 5.85, 22.86], [-5.75, 7.95, 22.94], [-5.95, 12.16, 22.2], [-1.72, 10.08, 22.95], [-7.13, 13.87, 6.54], [-0.39, 7.99, 7.22], [-6.08, 11.93, 7.26], [-7.33, 10.06, 6.7], [1.39, 3.85, 8.74], [2.83, 5.94, 8.71], [-8.5, 9.97, 8.76], [-9.89, 8.04, 8.93], [-7.09, 9.88, 10.71], [-0.03, 3.96, 10.85], [-0.02, 7.96, 10.85], [4.2, 6.05, 10.88], [1.41, 7.88, 12.74], [-8.48, 9.97, 12.83], [2.83, 5.96, 12.83], [1.41, 4.05, 12.92], [-7.07, 13.9, 14.74], [0.0, 7.98, 14.83], [0.0, 3.97, 14.83], [-7.07, 10.07, 14.92], [1.41, 3.89, 16.75], [2.83, 5.98, 16.84], [-8.48, 9.99, 16.84], [-9.9, 8.08, 16.93], [-7.12, 9.92, 18.78], [0.02, 3.98, 18.91], [-0.01, 7.99, 18.83], [4.19, 6.08, 18.97], [1.43, 7.93, 20.76], [-8.57, 10.1, 20.89], [2.74, 5.94, 20.91], [1.28, 4.1, 21.14], [3.98, 5.86, 22.94], [5.25, 7.91, 22.25], [-0.22, 4.09, 23.13], [-6.88, 10.17, 22.73], [-1.48, 5.84, 6.54], [-6.05, 7.99, 7.22], [-0.42, 3.91, 7.26], [-1.68, 2.04, 6.7], [-4.26, 3.85, 8.74], [-2.83, 5.94, 8.71], [2.82, 9.97, 8.76], [1.42, 8.04, 8.93], [-1.43, 1.86, 10.71], [-0.03, 11.98, 10.85], [-5.67, 7.96, 10.85], [-1.46, 6.05, 10.88], [-4.24, 7.88, 12.74], [2.83, 9.97, 12.83], [-2.83, 5.96, 12.83], [-4.24, 4.05, 12.92], [-1.41, 5.88, 14.74], [-5.66, 7.98, 14.83], [0.0, 11.99, 14.83], [-1.41, 2.05, 14.92], [-4.24, 3.89, 16.75], [-2.83, 5.98, 16.84], [2.83, 9.99, 16.84], [1.41, 8.08, 16.93], [-1.4, 1.88, 18.76], [0.02, 11.98, 18.87], [-5.66, 8.01, 18.86], [-1.43, 6.06, 18.94], [-4.28, 7.88, 20.81], [-2.8, 2.01, 20.87], [-2.87, 5.98, 20.86], [-4.27, 4.04, 21.02], [-1.65, 5.94, 22.85], [-0.39, 8.06, 22.48], [-0.12, 11.84, 22.89], [-1.45, 2.06, 23.06], [-8.39, 7.75, 44.69], [-3.04, 11.52, 44.44], [0.21, 1.53, 44.61], [-5.23, 6.26, 44.48], [-6.19, 13.68, 44.25], [-0.51, 9.64, 44.27], [-4.19, 13.24, 44.46], [-6.45, 7.83, 44.1], [1.54, 9.88, 44.11], [-1.13, 11.72, 44.12], [-9.19, 6.75, 43.09], [-3.95, 4.4, 42.85], [-3.94, 10.97, 42.78], [-5.66, 14.91, 42.8], [-0.32, 0.94, 42.7], [-5.97, 4.98, 42.78], [-5.16, 8.56, 42.54], [-9.49, 8.84, 42.5], [-7.17, 6.68, 42.55], [-3.18, 2.48, 42.45], [-1.25, 11.81, 41.29], [-5.95, 13.54, 41.15], [-3.81, 13.74, 41.21], [-7.18, 9.54, 41.0], [-3.34, 11.7, 40.91], [-6.16, 7.68, 40.93], [-5.16, 5.83, 40.89], [-0.72, 9.84, 40.69], [-0.03, 1.63, 40.69], [-5.44, 11.61, 40.62], [-6.36, 4.82, 39.46], [-5.16, 8.68, 39.38], [-5.68, 14.5, 39.37], [-7.16, 6.82, 39.31], [-3.54, 14.42, 39.21], [2.12, 10.41, 39.21], [-9.47, 8.46, 39.12], [-2.74, 12.42, 39.06], [0.1, 10.97, 39.05], [-0.3, 0.52, 38.96], [-2.73, 3.68, 37.79], [-5.96, 7.55, 37.72], [-5.43, 5.45, 37.71], [-2.59, 10.02, 37.54], [-0.51, 9.69, 37.47], [-6.16, 13.7, 37.47], [-6.91, 9.37, 37.39], [-3.53, 11.84, 37.22], [-4.07, 13.93, 37.22], [4.55, 7.69, 37.15], [-3.53, 2.82, 35.97], [-9.59, 8.42, 35.88], [-6.75, 6.97, 35.87], [-0.02, 10.93, 35.81], [-5.96, 4.97, 35.72], [-0.31, 0.96, 35.72], [-2.34, 12.57, 35.63], [-3.81, 4.88, 35.56], [-4.33, 10.7, 35.56], [-8.79, 6.54, 35.47], [-4.07, 7.79, 34.3], [-8.79, 9.55, 34.22], [1.84, 9.74, 34.22], [-4.34, 13.56, 34.05], [-6.16, 7.69, 33.97], [-3.33, 11.7, 33.97], [-2.33, 9.84, 33.9], [-3.54, 5.82, 33.72], [-5.68, 5.63, 33.73], [-8.25, 7.59, 33.65], [-0.7, 0.81, 32.48], [-2.34, 12.69, 32.39], [-0.03, 10.49, 32.38], [-4.33, 10.83, 32.32], [2.12, 10.41, 32.23], [-3.53, 14.42, 32.23], [-3.82, 4.45, 32.13], [-5.57, 8.41, 32.07], [-5.56, 14.98, 32.06], [-5.96, 4.54, 31.98], [-8.39, 7.69, 30.8], [-3.14, 11.56, 30.73], [0.23, 1.44, 30.73], [-5.42, 6.01, 30.56], [-6.16, 13.7, 30.48], [-0.51, 9.69, 30.48], [-4.08, 13.38, 30.41], [-6.36, 7.83, 30.23], [1.59, 9.92, 30.23], [-1.11, 11.7, 30.16], [-9.18, 6.85, 28.99], [-3.92, 4.39, 28.91], [-3.95, 10.97, 28.92], [-5.69, 14.96, 28.86], [-0.3, 0.96, 28.77], [-5.95, 4.96, 28.74], [-5.14, 8.56, 28.68], [-9.45, 8.92, 28.57], [-7.13, 6.7, 28.6], [-3.13, 2.53, 28.49], [-1.19, 11.75, 27.24], [-5.96, 13.56, 27.26], [-3.84, 13.71, 27.34], [-7.09, 9.48, 27.04], [-3.34, 11.72, 26.98], [-6.08, 7.64, 26.98], [-5.15, 5.8, 26.95], [-0.74, 9.76, 26.84], [-0.01, 1.66, 26.82], [-5.42, 11.58, 26.62], [-6.51, 4.92, 25.56], [-5.11, 8.67, 24.99], [-5.64, 14.54, 25.53], [-7.28, 6.78, 25.73], [-3.54, 14.43, 25.37], [2.23, 10.42, 25.29], [-9.59, 8.48, 25.22], [-2.83, 12.47, 25.22], [-5.08, 3.62, 24.53], [-0.35, 0.41, 25.3], [0.1, 7.75, 44.69], [-0.21, 3.5, 44.44], [-2.62, 9.55, 44.61], [3.26, 6.26, 44.48], [-3.36, 5.65, 44.25], [-8.99, 9.64, 44.27], [-1.36, 5.22, 44.46], [2.03, 7.83, 44.1], [-6.94, 9.88, 44.11], [1.7, 3.7, 44.12], [-0.71, 6.75, 43.09], [-6.78, 12.42, 42.85], [-1.12, 2.95, 42.78], [-2.83, 6.89, 42.8], [-3.15, 8.96, 42.7], [2.51, 4.98, 42.78], [3.32, 8.56, 42.54], [-1.01, 8.84, 42.5], [1.31, 6.68, 42.55], [-6.0, 10.5, 42.45], [1.58, 3.79, 41.29], [-3.12, 5.52, 41.15], [-0.99, 5.72, 41.21], [1.31, 9.54, 41.0], [-0.51, 3.68, 40.91], [2.33, 7.68, 40.93], [3.32, 5.83, 40.89], [-9.2, 9.84, 40.69], [-2.85, 9.65, 40.69], [-2.61, 3.59, 40.62], [2.12, 4.82, 39.46], [3.32, 8.68, 39.38], [-2.85, 6.48, 39.37], [1.33, 6.82, 39.31], [-0.71, 6.4, 39.21], [-6.36, 10.41, 39.21], [-0.99, 8.46, 39.12], [0.09, 4.4, 39.06], [-8.39, 10.97, 39.05], [-3.13, 8.55, 38.96], [-5.56, 11.7, 37.79], [2.52, 7.55, 37.72], [3.06, 5.45, 37.71], [0.24, 2.0, 37.54], [-8.99, 9.69, 37.47], [-3.33, 5.68, 37.47], [1.58, 9.37, 37.39], [-0.7, 3.82, 37.22], [-1.24, 5.91, 37.22], [-3.94, 7.69, 37.15], [-6.36, 10.84, 35.97], [-1.11, 8.42, 35.88], [1.73, 6.97, 35.87], [-8.5, 10.93, 35.81], [2.52, 4.97, 35.72], [-3.13, 8.98, 35.72], [0.49, 4.55, 35.63], [-6.64, 12.9, 35.56], [-1.5, 2.68, 35.56], [-0.31, 6.54, 35.47], [4.41, 7.79, 34.3], [-0.3, 9.55, 34.22], [-6.64, 9.74, 34.22], [-1.51, 5.54, 34.05], [2.32, 7.69, 33.97], [-0.5, 3.68, 33.97], [0.5, 1.82, 33.9], [-6.36, 13.85, 33.72], [2.81, 5.63, 33.73], [0.24, 7.59, 33.65], [-3.53, 8.84, 32.48], [0.49, 4.67, 32.39], [-8.51, 10.49, 32.38], [-1.5, 2.8, 32.32], [-6.36, 10.41, 32.23], [-0.7, 6.4, 32.23], [-6.65, 12.47, 32.13], [2.92, 8.41, 32.07], [-2.73, 6.96, 32.06], [2.52, 4.54, 31.98], [0.1, 7.69, 30.8], [-0.31, 3.53, 30.73], [-2.6, 9.47, 30.73], [3.07, 6.01, 30.56], [-3.33, 5.68, 30.48], [-8.99, 9.69, 30.48], [-1.25, 5.36, 30.41], [2.13, 7.83, 30.23], [-6.9, 9.92, 30.23], [1.72, 3.68, 30.16], [-0.7, 6.8, 29.01], [-6.77, 12.41, 28.9], [-1.12, 2.98, 28.88], [-2.85, 6.92, 28.86], [-3.16, 8.97, 28.78], [2.51, 4.99, 28.75], [3.3, 8.59, 28.66], [-0.98, 8.87, 28.6], [1.31, 6.71, 28.61], [-5.95, 10.55, 28.51], [1.51, 3.87, 27.29], [-3.14, 5.56, 27.25], [-0.97, 5.65, 27.29], [1.29, 9.7, 26.98], [-0.49, 3.66, 26.99], [2.27, 7.68, 26.94], [3.33, 5.88, 26.98], [-9.16, 9.84, 26.65], [-2.91, 9.64, 26.78], [-2.56, 3.61, 26.56], [2.15, 4.87, 25.58], [3.32, 8.75, 25.59], [-2.85, 6.73, 25.67], [1.22, 6.71, 25.53], [-0.74, 6.44, 25.39], [-6.41, 10.39, 25.36], [-0.91, 8.47, 25.34], [0.17, 4.32, 24.86], [-8.21, 11.17, 25.33], [-3.02, 8.56, 25.1]], "largest_force_eV_per_A": 0.033}, "run_times": ["structure search with the learned potential PET-MAD and D3 (348 atoms): 973 s on 16 vCPUs (AMD EPYC).", "r²SCAN+rVV10 potentials and edges of a bulk crystal in our DFT code, 2 runs (4 to 40 atoms): 5 to 10 s each on 16 vCPUs (AMD EPYC, Intel Xeon).", "HSE06 band edges of a bulk crystal in our DFT code (4 atoms): 7 s on 16 vCPUs (AMD EPYC).", "HSE06 band edges of a bulk crystal in our DFT code (40 atoms): 41 s on 60 vCPUs (AMD EPYC).", "r²SCAN+rVV10 relaxation of a slab in our DFT code, 5 runs (108 to 348 atoms): 82 to 3,332 s each on 16 vCPUs (AMD EPYC).", "r²SCAN+rVV10 single point of a slab in our DFT code, 5 runs (108 to 348 atoms): 64 to 320 s each on 16 vCPUs (AMD EPYC, Intel Xeon)."]}